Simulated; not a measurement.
{"reaction": "SiHCl2OCH3 + CH3OH → SiCl2(OCH3)2 + H2", "what": "Protolysis in the gas: the CH3O of CH3OH takes the place of H on Si, and that leaves with its H.", "about": "One reaction of two uncharged molecules in the gas. The first is a precursor for atomic layer or chemical vapour deposition, a fragment of one or the product of its earlier exchanges, and the other a co-reactant, etchant, by-product or radical that it may meet. Such reactions run where doses overlap, and are only analogues of those on a surface. The reaction was listed by rule, so the same pair may react faster in another way, and its molecules may never have been made. Each is taken as a monomer, though some, such as BH3 and many of Al's, dimerise. Formulas show which atoms are joined, and no multiple bonds.", "method": {"program": "PySCF 2.15.1, in Gaussian basis sets with density fitting. Elements beyond Kr have scalar-relativistic core potentials, and lighter ones no relativity.", "search": "The learned potential OrbMol-v2 searched each molecule's shapes, conformers and spins. It sought the path from random guesses with the bonds half made, and by drawing the free molecules together, and followed each saddle down on both sides. Isomers of one complex are taken to interconvert freely.", "structures": "The lowest few forms of each molecule and the lowest path's saddles were relaxed in ωB97X-D3(BJ), in def2-TZVP with def2-SVP on C and H. So were that path's intermediates, and the reactants' complex and the deepest one where the potential binds them by over 34 kJ/mol, in one whole spin. That functional also gave the harmonic vibrations (by finite differences), the dipoles, the Mayer bond orders and the Hirshfeld charges, whose free atoms are spherical, spin-restricted Hartree–Fock ones.", "energies": "Single points on those structures in def2-TZVPD, with no counterpoise correction. ωB97M-V is the main method, and each molecule has the spin that is lowest in it. Open shells are unrestricted, and so is a singlet saddle, pair's complex or molecule with a partly filled d shell, where ωB97X-D3(BJ) finds that lower. Those states were tested for stability only in that functional, from which the others start. The d⁰ molecules of Cr, Ru and Os were tested too, unless a doubt says otherwise, but are taken as open shells only where all four functionals prefer that by 8 kJ/mol or more, since exact exchange favours it. Other singlet molecules are restricted and untested. r²SCAN has no exact exchange, and usually puts barriers too low. Spin–orbit coupling is left out, but for the levels of free O, OH and halogen atoms, which are from separate first-order PBE0 runs in our DFT code.", "CCSD(T)": "On restricted Hartree–Fock orbitals with a frozen core, in def2-TZVPP, plus MP2's change on going to def2-QZVPP. It isn't extrapolated to a complete basis. Transition metals' outer s and p shells, and the d shells of Ga to Br and In to I, are correlated in these valence bases with no counterpoise correction, which overbinds their saddles and complexes (by up to 26 kJ/mol, or 39%, in a few tests in MP2).", "thermal_terms": "Ideal gases at 1 bar, of rigid rotors with unscaled harmonic vibrations, each in one conformer. The entropy of modes under about 100 cm⁻¹ is damped by Grimme's formula. All the methods share these terms.", "rates": "Transition-state theory from the free reactants over each saddle, with Eckart's tunnelling. That is in series with their meeting, as hard spheres 5 Å across, and with the products' parting, by detailed balance with such a meeting (or for a single product, with its falling apart at kT/h). They're forward rates, in the limit of high pressure, with any complex in a steady state. An error of 10 kJ/mol changes one eightfold at 300 °C. The shared entropies' error can be tenfold too, and isn't in the spread."}, "known_errors": ["Against measurements on small molecules, ωB97M-V missed three of our five marks. Its reaction enthalpies are off by 7 kJ/mol on average (8%) in 27 cases with no transition metal, which passed, and by 20 (24%) in 14 with one, which missed. Its 16 rates of abstraction are off threefold on average, which passed. Its 12 other rates are off twentyfold, and their changes between like cases by 106%, which missed. The worst are its only two of transition metals: Ti(NMe2)4 with NH3 is ten million times too slow, for no known reason, and Fe(CO)4 with H2, which changes spin, 20,000 times too fast. Its 20 activation energies are off by 7 kJ/mol (42%), which missed. In that order CCSD(T), which lacks that Ti case, is off by 6%, 16%, elevenfold, eightfold and 21%. Four more cases have no calculated rate. Nearly all the rates are of silanes and germanes, and none is of Mo, W, Ru, Rh or Ir, nor of an exchange between centres, a silylation, an addition to an oxo or a transfer of O.", "In 47 random cases with a rate, most of them small, a separate search from other random starts gave one over ten times higher in 1 (2%), by 300,000 times, and over ten times lower in 2.", "DFT refines only the potential's lowest saddle for a stage, unless that fails. "], "molecules": {"SiHCl2OCH3": {"spin": "singlet", "reacting_bonds": ["Si–H 1.47 Å, order 0.96"], "charges_e": ["Si +0.41"], "dipole_D": 1.41, "symmetry_number": 1}, "CH3OH": {"spin": "singlet", "reacting_bonds": ["H–O 0.96 Å, order 0.98"], "dipole_D": 1.78, "symmetry_number": 1}, "SiCl2(OCH3)2": {"spin": "singlet", "reacting_bonds": ["Si–O 1.61 Å, order 1.29"], "charges_e": ["Si +0.46"], "dipole_D": 0.12, "symmetry_number": 2}, "H2": {"spin": "singlet", "reacting_bonds": ["H–H 0.76 Å, order 1.00"], "dipole_D": 0.0, "symmetry_number": 2}}, "reaction_enthalpy_at_298_K_kJ_mol": {"ωB97M-V": -107.1, "PW6B95-D3(BJ)": -104.7, "PBE0-D3(BJ)": -98.6, "r²SCAN-D4": -111.9, "CCSD(T)": -106.9, "range": "13.3 kJ/mol, 13% of their mean size", "signs": "agree"}, "of_which_zero_point_kJ_mol": -18.2, "reaction_entropy_at_298_K_J_mol_K": -53.1, "ωB97M-V_reaction_free_energy_at_1_bar_kJ_mol": {"100 °C": -86.9, "200 °C": -81.4, "300 °C": -76.2, "400 °C": -71.1}, "paths": [{"whole_spin": "singlet", "tries": 160, "path": "The lowest found. A lower one may exist.", "stages": [{"saddle_between": "the reactants' complex and the products' complex, by descents on the potential, whose saddle is like this one", "imaginary_mode_cm-1": "1312i", "enthalpy_over_the_free_reactants_at_298_K_kJ_mol": {"ωB97M-V": 112.7, "PW6B95-D3(BJ)": 113.1, "PBE0-D3(BJ)": 107.1, "r²SCAN-D4": 99.8, "CCSD(T)": 120.4, "range": "20.6 kJ/mol, 19% of their mean size", "signs": "agree"}, "of_which_zero_point_kJ_mol": -4.4, "entropy_at_298_K_J_mol_K": -171.4, "parting": ["Si–H 1.68 Å, order 0.57", "H–O 1.15 Å, order 0.47"], "forming": ["Si–O 1.79 Å, order 0.78", "H–H 1.11 Å, order 0.37"], "other_bonds_between_the_two": ["Si–H 1.85 Å, order 0.19"], "charge_on_the_first_reactants_atoms_e": -0.15, "structure_Å": "C 0.00 0.00 0.00; H 0.89 0.33 -0.56; H 0.32 -0.36 0.99; H -0.49 -0.82 -0.55; O -0.95 1.05 0.12; Si -0.71 2.56 0.67; H -2.30 2.85 0.19; Cl 1.08 2.31 1.76; Cl -0.06 4.02 -0.64; C -1.10 4.32 2.95; H -0.32 3.90 3.59; H -0.70 5.16 2.37; H -1.96 4.65 3.55; O -1.56 3.28 2.07; H -2.31 3.32 1.20"}]}], "rates": {"°C": [100, 200, 300, 400], "log10_rate_constant_cm3_per_molecule_and_s": {"ωB97M-V": [-30.6, -27.4, -25.2, -23.6], "PW6B95-D3(BJ)": [-30.7, -27.4, -25.2, -23.7], "PBE0-D3(BJ)": [-29.8, -26.8, -24.7, -23.2], "r²SCAN-D4": [-28.8, -26.0, -24.0, -22.6], "CCSD(T)": [-31.7, -28.2, -25.9, -24.2], "range": [2.9, 2.2, 1.9, 1.6]}, "ωB97M-V_log10_chance_per_collision": [-21.2, -18.1, -15.9, -14.4], "ωB97M-V_limited_at_300_°C_by": "a saddle", "ωB97M-V_tunnelling_factor_at_the_highest_saddle": [3.9, 2.1, 1.6, 1.4]}, "run_times": ["search over shapes, conformers and spins, with the learned potential OrbMol-v2, 4 runs (2 to 13 atoms): 12 to 39 s each on 4 vCPUs (AMD EPYC, Intel Xeon).", "ωB97X-D3(BJ) relaxations and vibrations, and single points in four functionals, in PySCF, 2 runs (9 to 13 atoms): 198 to 560 s each on 8 vCPUs (AMD EPYC).", "ωB97X-D3(BJ) relaxations and vibrations, and single points in four functionals, in PySCF, 2 runs (2 to 6 atoms): 8 to 31 s each on 4 vCPUs (AMD EPYC).", "search for a reaction's path, with the learned potential OrbMol-v2, 2 runs (15 atoms): 396 to 423 s each on 16 vCPUs (AMD EPYC).", "ωB97X-D3(BJ) saddle search and vibrations, and single points in four functionals, in PySCF (15 atoms): 849 s on 8 vCPUs (AMD EPYC).", "CCSD(T) in a triple-zeta basis, and MP2 in that and a quadruple-zeta one, in PySCF, 2 runs (13 to 15 atoms): 1,202 to 2,456 s each on 16 vCPUs (AMD EPYC).", "CCSD(T) in a triple-zeta basis, and MP2 in that and a quadruple-zeta one, in PySCF (9 atoms): 392 s on 8 vCPUs (AMD EPYC).", "CCSD(T) in a triple-zeta basis, and MP2 in that and a quadruple-zeta one, in PySCF, 2 runs (2 to 6 atoms): 4 to 21 s each on 4 vCPUs (AMD EPYC)."]}